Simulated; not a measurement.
{"material": "amorphous Si₅₉Ta₄₁ oxide", "family": "silicate, aluminate and oxynitride glasses", "design": {"Al": 0, "Mg": 0, "Sr": 0, "La": 0, "Y": 0, "Sc": 0, "Ta": 41, "Ti": 0, "nitrogen": 0}, "nominal_atomic_percent": {"Si": 18.41, "Ta": 12.79, "O": 68.8}, "method": "One small cell of this glass, which a learned potential quenched from the melt. r²SCAN in the DFT code relaxed the atoms without spin, in a cell whose volume the potential had set, and HSE06 was run on the result. A gap lies between a cell's highest filled and lowest empty levels at Γ, so tail and defect states count. The formation energy is from the elements' crystals and O₂ and N₂ molecules, with no correction. The quench is many orders of magnitude faster than any real melt's, and the glass has no hydrogen or pores, so a deposited film may be denser or lighter. This composition may crystallise or unmix when it is really melted.", "check_against_measurements": "None of these values has been checked against measurements.", "atoms_in_the_cell": {"O": 53, "Si": 14, "Ta": 10}, "shows_crystalline_order": false, "formation_energy_ev_per_atom": -2.925, "r2scan_gap_ev": 4.131, "hse06_gap_ev": 5.247, "relaxation": {"converged": true, "steps": 8, "energy_change_ev": -0.24, "largest_force_left_ev_per_angstrom": 0.044}, "structure_from_the_learned_potential": {"cubic_cell_side_angstrom": 10.696, "positions_angstrom": {"O": [[6.659, 2.659, 9.468], [1.358, 9.733, 9.1], [9.344, 2.649, 1.185], [4.854, 3.498, 7.1], [5.303, 0.389, 9.572], [5.48, 6.801, 3.56], [6.099, 7.731, 9.506], [4.183, 8.276, 1.678], [2.646, 4.484, 7.857], [4.998, 0.623, 3.461], [2.912, 1.339, 5.549], [7.612, 4.978, 0.699], [0.529, 7.241, 9.013], [2.927, 7.824, 9.979], [1.112, 2.777, 8.858], [7.494, 9.68, 10.346], [7.579, 9.26, 7.545], [7.851, 4.93, 8.802], [3.664, 3.343, 2.716], [0.584, 1.034, 0.068], [5.717, 0.441, 6.776], [6.947, 8.142, 1.832], [2.4, 8.026, 7.299], [0.984, 2.874, 6.218], [6.984, 3.292, 2.857], [4.689, 8.921, 7.883], [10.136, 9.411, 0.147], [5.056, 5.161, 9.096], [1.973, 9.619, 0.961], [1.637, 5.025, 3.179], [7.061, 7.518, 5.567], [10.29, 4.815, 10.296], [8.473, 7.085, 10.117], [5.456, 6.173, 0.949], [5.406, 1.985, 0.982], [9.21, 2.639, 9.081], [9.231, 9.64, 2.682], [0.461, 0.422, 4.875], [9.69, 5.047, 3.047], [1.809, 7.051, 1.519], [9.739, 7.182, 1.666], [8.972, 7.008, 7.354], [7.447, 3.141, 6.943], [10.692, 4.877, 7.615], [1.413, 3.381, 1.117], [1.414, 2.428, 3.62], [6.221, 5.022, 5.4], [0.535, 7.91, 3.949], [4.518, 6.967, 6.03], [4.056, 2.783, 9.5], [9.185, 9.003, 5.551], [3.872, 9.443, 5.446], [5.626, 2.51, 4.919]], "Si": [[4.1, 4.015, 8.423], [5.516, 7.384, 2.036], [6.097, 3.555, 6.099], [8.192, 8.147, 6.548], [2.011, 3.554, 2.604], [5.337, 1.925, 10.034], [1.408, 1.781, 5.095], [3.87, 8.327, 6.649], [0.832, 10.168, 10.596], [1.186, 3.765, 7.585], [2.773, 8.19, 0.873], [5.815, 6.575, 5.131], [7.846, 3.282, 8.551], [1.835, 8.197, 8.812]], "Ta": [[4.605, 0.523, 5.382], [5.277, 2.387, 2.817], [8.575, 8.553, 0.784], [0.058, 2.857, 10.439], [10.267, 9.546, 4.166], [0.432, 6.472, 2.691], [8.483, 4.06, 1.993], [6.225, 9.556, 8.84], [9.788, 6.043, 8.88], [6.499, 5.997, 10.036]]}}, "structure_relaxed_by_dft": {"cubic_cell_side_angstrom": 10.696, "positions_angstrom": {"O": [[6.637, 2.682, 9.436], [1.349, 9.714, 9.08], [9.308, 2.703, 1.179], [4.857, 3.532, 7.096], [5.3, 0.386, 9.591], [5.465, 6.823, 3.54], [6.067, 7.723, 9.528], [4.204, 8.31, 1.65], [2.661, 4.506, 7.858], [5.11, 0.591, 3.439], [2.957, 1.364, 5.576], [7.6, 4.999, 0.723], [0.532, 7.225, 8.997], [2.916, 7.825, 9.978], [1.119, 2.836, 8.887], [7.512, 9.67, 10.296], [7.55, 9.254, 7.555], [7.852, 4.951, 8.814], [3.651, 3.268, 2.725], [0.512, 1.017, 10.695], [5.681, 0.427, 6.791], [6.954, 8.105, 1.775], [2.399, 8.014, 7.289], [1.012, 2.873, 6.24], [6.977, 3.274, 2.92], [4.739, 8.866, 7.844], [10.143, 9.38, 0.146], [5.054, 5.176, 9.106], [1.99, 9.658, 0.929], [1.648, 5.007, 3.149], [6.996, 7.53, 5.584], [10.314, 4.829, 10.251], [8.466, 7.085, 10.131], [5.413, 6.153, 0.948], [5.401, 2.014, 0.969], [9.2, 2.671, 9.079], [9.361, 9.75, 2.809], [0.54, 0.403, 4.959], [9.695, 5.062, 2.985], [1.827, 7.11, 1.563], [9.78, 7.258, 1.708], [8.936, 7.003, 7.353], [7.432, 3.164, 6.931], [0.028, 4.89, 7.58], [1.371, 3.325, 1.138], [1.401, 2.421, 3.654], [6.219, 5.016, 5.362], [0.546, 7.881, 3.993], [4.47, 6.922, 5.994], [4.049, 2.786, 9.486], [9.152, 8.995, 5.591], [3.882, 9.434, 5.462], [5.57, 2.492, 4.928]], "Si": [[4.11, 4.026, 8.422], [5.513, 7.384, 2.013], [6.085, 3.554, 6.076], [8.146, 8.13, 6.553], [1.996, 3.521, 2.613], [5.335, 1.937, 10.025], [1.447, 1.775, 5.129], [3.868, 8.287, 6.637], [0.83, 10.163, 10.567], [1.214, 3.774, 7.587], [2.782, 8.222, 0.864], [5.788, 6.56, 5.108], [7.834, 3.302, 8.535], [1.832, 8.183, 8.802]], "Ta": [[4.624, 0.507, 5.372], [5.292, 2.354, 2.822], [8.574, 8.51, 0.72], [0.03, 2.854, 10.432], [10.323, 9.534, 4.279], [0.446, 6.482, 2.694], [8.443, 4.065, 2.017], [6.215, 9.559, 8.839], [9.804, 6.008, 8.838], [6.482, 6.007, 10.055]]}}, "run_times": ["a learned potential's quench at 7 K/ps in LAMMPS, 4 melts to a run, 4 runs (397 to 404 atoms): 3,228 to 3,266 s each on 4 vCPUs (AMD EPYC).", "a learned potential's quench of 6 small cells in LAMMPS (80 atoms): 157 s on 4 vCPUs (AMD EPYC).", "r²SCAN relaxation, 6 runs (77 to 80 atoms): 28 to 156 s each on 16 vCPUs (AMD EPYC, Intel Xeon).", "r²SCAN single point, 6 runs (77 to 80 atoms): 6 to 24 s each on 16 vCPUs (AMD EPYC, Intel Xeon).", "HSE06 single point, 6 runs (77 to 80 atoms): 13 to 35 s each on 16 vCPUs (AMD EPYC, Intel Xeon)."]}